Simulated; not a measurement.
{"property": "energy of slip along a plane", "host": "Si", "host_structure": "hexagonal-diamond", "slip": "slip by [0 0 0 1] on (1 0 -1 0)", "series": ["The slip by [0 0 0 1] on (1 0 -1 0) in hexagonal-diamond crystals", "Slip in hexagonal-diamond Si"], "definition": "It's the generalised stacking-fault energy: the excess over the perfect crystal, for each unit of area, as the crystal above a plane slips on that below. Its highest value is the unstable fault energy, and isn't a dislocation's Peierls barrier. On the straight path the atoms and the cell relax only along the normal. Its second half mirrors its first. No atom relaxes along the vector, and the plane keeps its smallest cell, so a lower route may exist. Where the plane has unlike gaps between its layers of atoms, the curve is for one of them, which the structure shows.", "method": "r²SCAN, with plane waves and PAW, in a leaning periodic cell of 28 atoms with no vacuum, and one slip plane in its 23 Å. The learned potential PET-MAD mapped 187 shifts, up to 2.2 Å to either side of the straight path. It found no route over 4% lower, and r²SCAN's top fell by under 2% when it was shaken and freed sideways. The plane waves faded out smoothly about a cutoff of 300 eV, with Gaussian smearing of 0.05 eV, and energies are taken to zero width. It was relaxed on 7×4×1 (generalised) k-points, and its energy is on 12×7×1. The DFT code's search for lower electronic states ran on each final structure, and included magnetic ones. HSE06, PBEsol and LDA repeated the highest points as single points on r²SCAN's structures, at 300, 300 and 300 eV. The structures were scaled by 0.998 for PBEsol and 0.992 for LDA, which brings the pure host to that functional's own volume. HSE06 took the coarser mesh, and its energies add r²SCAN's change from that to the finer one. There is no spin–orbit coupling, and no vibration or temperature. Neighbours are listed out to 2.87 Å, or to 1.22 times the nearest one's distance if that is more.", "known_errors": "The energy of slip hasn't been checked against measurements. Cells half as long again moved six curves' tops by 0.3% on average. A search on a wider grid, with about four times the points, found no lower unbroken path for any of 20 curves drawn at random.", "geometry_r2SCAN": {"vector_in_the_printed_cells_ang": [0.0, -6.342, 0.0], "its_length_ang": 6.342, "gap_between_the_atomic_planes_ang": 2.213}, "straight_path": {"highest_energy_mJ_per_m2": {"r2SCAN": 1454, "HSE06": 1553, "PBEsol": 1211, "LDA": 1235}, "agreement": "The methods agree on the sign. They span 342, or 25% of their mean size.", "its_share_of_the_vector": 0.23, "steepest_slope_r2SCAN_GPa": 16.37, "curve_r2SCAN": {"share_of_the_vector": [0.062, 0.125, 0.188, 0.23, 0.25, 0.312, 0.375, 0.438, 0.5], "energy_mJ_per_m2": [189, 713, 1308, 1454, 1375, 955, 613, 398, 325], "restoring_stress_GPa": [9.44, 15.99, 11.29, -2.85, -10.23, -9.76, -7.16, -3.65, -0.01], "expansion_along_the_normal_ang": [-0.01, 0.0, -0.04, -0.16, -0.2, -0.12, 0.01, 0.07, 0.09], "gap_on_the_mesh_eV": [0.73, 0.44, 0.0, 0.0, 0.0, 0.01, 0.26, 0.51, 0.63], "shortest_distance_across_the_plane_ang": ["Si–Si 2.30", "Si–Si 2.30", "Si–Si 2.35", "Si–Si 2.46", "Si–Si 2.54", "Si–Si 2.44", "Si–Si 2.40", "Si–Si 2.38", "Si–Si 2.37"]}, "at_the_highest_point_r2SCAN": {"on_the_coarser_mesh_mJ_per_m2": 1459, "nearest_inequivalent_atoms": [{"element": "Si", "height_ang": -4.39, "neighbours_ang": "3 Si at 2.343, 1 Si at 2.373"}, {"element": "Si", "height_ang": -4.31, "neighbours_ang": "2 Si at 2.360, 1 Si at 2.366, 1 Si at 2.373"}, {"element": "Si", "height_ang": -2.19, "neighbours_ang": "2 Si at 2.305, 1 Si at 2.342, 1 Si at 2.374"}, {"element": "Si", "height_ang": -2.08, "neighbours_ang": "1 Si at 2.366, 3 Si at 2.372"}, {"element": "Si", "height_ang": -1.19, "neighbours_ang": "2 Si at 2.305, 1 Si at 2.384, 1 Si at 2.465, 1 Si at 2.728"}, {"element": "Si", "height_ang": -0.94, "neighbours_ang": "2 Si at 2.371, 1 Si at 2.384, 1 Si at 2.728"}], "cell_ang": [[3.832, 0.0, 0.0], [0.0, 6.342, 0.0], [-1.916, -1.459, 23.075]], "atoms_ang": ["Si 0.000 -0.010 1.203", "Si 0.000 3.961 1.189", "Si 1.916 3.161 2.286", "Si 1.916 0.790 2.317", "Si 1.916 -0.010 4.539", "Si 1.916 3.961 4.493", "Si 0.000 3.161 5.579", "Si 0.000 0.790 5.661", "Si 0.000 -0.010 7.888", "Si 0.000 3.961 7.779", "Si 1.916 3.161 8.780", "Si 1.916 0.790 9.032", "Si 1.916 4.874 10.903", "Si 1.916 2.503 11.155", "Si 0.000 1.702 12.156", "Si 0.000 -0.669 12.047", "Si 0.000 4.874 14.273", "Si 0.000 2.503 14.356", "Si 1.916 1.702 15.442", "Si 1.916 -0.669 15.396", "Si 1.916 4.874 17.618", "Si 1.916 2.503 17.649", "Si 0.000 1.702 18.746", "Si 0.000 -0.669 18.732", "Si 0.000 4.874 20.949", "Si 0.000 2.503 20.955", "Si 1.916 1.702 22.055", "Si 1.916 -0.669 22.061"]}}, "perfect_crystal_r2SCAN": {"space_group": "P6_3/mmc (194)", "unstrained_cell_to_which_the_indices_refer": {"a_ang": 3.832, "b_ang": 3.832, "c_ang": 6.342, "alpha": 90.0, "beta": 90.0, "gamma": 120.0}, "bulk_modulus_at_fixed_shape_and_sites_GPa": 97, "unstrained_gap_eV": 0.61, "atoms": [{"element": "Si", "neighbours_ang": "3 Si at 2.353, 1 Si at 2.371", "bader_charge_e": 0.0}]}, "run_times": ["r²SCAN relaxation of the perfect crystal, in the DFT code (4 atoms): 8 s on 8 vCPUs (AMD EPYC).", "a search of paths of slip on the learned potential PET-MAD (16 atoms): 34 s on 16 vCPUs (Intel Xeon).", "r²SCAN single points of the perfect crystal, in the DFT code (28 atoms): 159 s on 8 vCPUs (Intel Xeon).", "r²SCAN relaxations and single points along a slip, in the DFT code, 10 runs (28 atoms): 45 to 74 s each on 16 vCPUs (AMD EPYC 9755, Intel Xeon 6975P-C).", "HSE06 single points on r²SCAN's structures, in the DFT code (28 atoms): 131 s on 16 vCPUs (Intel Xeon).", "PBEsol search for the perfect crystal's volume, in the DFT code (4 atoms): 22 s on 8 vCPUs (Intel Xeon).", "PBEsol single points on r²SCAN's structures, in the DFT code (28 atoms): 44 s on 16 vCPUs (AMD EPYC 9755).", "LDA search for the perfect crystal's volume, in the DFT code (4 atoms): 8 s on 8 vCPUs (Intel Xeon).", "LDA single points on r²SCAN's structures, in the DFT code (28 atoms): 45 s on 16 vCPUs (AMD EPYC 9755)."]}